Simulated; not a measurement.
{"formula": "MgNi4Ga8", "space_group": "I4/mmm", "property": "Bader charges", "method": {"name": "r²SCAN, with Bader's analysis of the density", "program": "our DFT code", "known_error": "In our tests on over 100 crystals, our DFT code's and VASP's mean charges of an element differed by 0.01 e in the median, and by about 0.3 e at most, in perchlorates, where our DFT code's match a calculation with all the electrons."}, "notes": ["Sites are numbered by element in the order of the structure's list, and are given only where an element's atoms differ by 0.05 e or more.", "A Bader charge is not an oxidation state: in a salt it's usually smaller, and in an alloy it also counts how the atoms share the space.", "Our own script averages the atoms' charges, and gives any maximum of the density on a bond between two like atoms of a non-metal or metalloid to those atoms.", "Electrons between the atoms, as in an electride, count as an atom's unless the density has a maximum there."], "values": {"mean_charges_e": {"Mg": 1.64, "Ni": -0.44, "Ga": 0.01}, "charges_of_unlike_sites_e": {"Ga1": -0.01, "Ga2": 0.04}, "mean_basin_volumes_Å3": {"Mg": 6.3, "Ni": 13.2, "Ga": 15.2}}, "structure": {"cell": {"a": 8.381, "c": 5.155}, "sites": [["Mg", "2a", 0, 0, 0], ["Ni", "8f", 0.25, 0.25, 0.25], ["Ga", "8i", 0.337, 0, 0], ["Ga", "8j", 0.2755, 0.5, 0]], "relaxed_in": "r²SCAN", "starting_structure": "a guess, made by putting other elements into a known structure and scaling its cell"}, "ground_state": {"method": "r²SCAN", "program": "our DFT code", "energy_above_hull_meV_per_atom": 90, "magnetic_order": "none"}, "run_times": {"this_property": ["Our DFT code, r²SCAN single point with Bader charges (13 atoms, 500 k-points): 30 s on 4 vCPUs (AMD EPYC)."]}}